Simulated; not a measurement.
{"material": "P6₃/mmc Ti₂AlC(0001) on Cmcm CaSO₄(001)", "family": "metals on semiconductors and insulators", "design": {"substrate": "CaSO4", "film": "Ti2AlC", "fit": 1}, "method": "One abrupt interface between two stoichiometric slabs in vacuum, at 0 K, with the film strained to the substrate. Indices are on the axes of each space group's standard setting. Each crystal was relaxed beforehand in r²SCAN+rVV10 in VASP. The learned potential PET-MAD ranked its faces and endings, and with D3 chose the arrangement, and but for magnetic metals and some other magnets set the film's thinning and inner displacements and each slab's far face, which DFT holds as they are. r²SCAN+rVV10 in our DFT code (PAW, 480 eV, dipole correction) relaxed up to 6 Å on each side of the interface, and the same atoms of each slab alone, for up to three pairs of endings. The values are those of the pair with the highest work of separation less the cost of its two cuts, which is the potential's less what the bare slabs gain in DFT. Band edges are those of the unstrained bulk crystals in HSE06, plus any spin–orbit shift from r²SCAN in VASP, lined up by the atoms' potentials in each slab's middle, and followed to the interface along any field there.", "check_against_measurements": {"summary": "The barriers were compared with published measurements on 249 pairs, whatever face was measured and with a pair's two barriers related by its measured gap, and were 0.45 eV off for electrons and 0.53 for holes (root mean square), with the largest misses on wide gaps. Their differences between two substrates under one metal beat predicting none, though for electrons only narrowly without the gaps of over 5 eV, but those between two metals on one substrate didn't: they were 0.44 eV off against 0.38, though 70% of those measured at 0.2 eV or more had the right sign. The works were compared with those of 62 pairs, mostly from liquid drops on ceramics or glass and then raised by 28% (the median by which the solid metals' calculated surface energies exceed their liquids' measured surface tensions), and were 0.76 J/m² too high on average, most of all on nitrides, SiC and diamond, and their differences were worse than predicting none (1.04 against 0.54 J/m²). The dipole is unchecked. Where two metals' barriers were calculated to differ by 0.65 eV or more, the measured difference was typically a third of that, so a ranking of metals is the calculation's, and may not hold in real contacts. The 25 electron barriers that were calculated at 0.6 eV or less, with 1.5 eV or more for holes, were 0.5 eV too low on average. About a fifth of the library was added after this comparison: most of its magnets, ordered alloys and semimetals, every crystal of over 24 atoms, and those with Pr, Nd or a noble gas. Eleven electron barriers with those metals, seven of them Cr's, were then 0.77 eV off, or 0.43 without Cr on BN, which was 2.2 eV too low. Three more were stopped unfinished.", "properties": {"electron barrier": {"bar": "missed, with an error in a change of substrate of 0.63 eV, against a bar of 0.40 and 1.31 for predicting no change", "least_change_taken_as_resolved": "0.65 eV"}, "hole barrier": {"bar": "missed, with an error in a change of substrate of 0.80 eV, against a bar of 0.40 and 1.71 for predicting no change", "least_change_taken_as_resolved": "0.8 eV"}}, "failed": {"a barrier's change between two metals on one substrate": "an error of 0.44 eV, against a bar of 0.40 and 0.38 for predicting no change", "work of separation": "an error in a change of 1.04 J/m², against a bar of 0.45 and 0.54 for predicting no change"}}, "known_limit": "Against measurements of liquid metals on crystals with a gap, this method's works of separation did worse than predicting no change. They are those of ideal, clean faces, and can be many times the measured ones, above all on diamond, SiC and nitrides.", "warnings": ["Nothing tests how far the two crystals would react in time, or whether this interface could be grown. Other faces, endings or oxygen contents can give very different values."], "caution": "Some of these results are doubtful; see the notes after them.", "substrate": {"formula": "CaSO4", "space_group": "Cmcm", "lattice_lengths_A": [6.945, 6.18, 6.971], "face": "(001)", "cells_in_the_ending": 1, "outer_planes_before_relaxing": "O, CaSO₂ at 1.2 Å, O at 2.4 Å", "on_the_relaxed_bare_face": "each element's outermost atom lies at a depth of 0.0 Å for O, 1.1 Å for S and 1.2 Å for Ca", "hse06_gap_eV": 8.22, "r2scan_rvv10_gap_without_spin_orbit_coupling_eV": 6.95, "spin_orbit_coupling_included": false, "bare_ionisation_energy_eV": 8.57, "bare_electron_affinity_eV": 0.35}, "film": {"formula": "Ti2AlC", "space_group": "P6_3/mmc", "lattice_lengths_A": [3.052, 3.052, 13.682], "face": "(0001)", "cells_in_the_ending": 1, "outer_planes_before_relaxing": "Ti, C at 1.1 Å, Ti at 2.3 Å", "on_the_relaxed_bare_face": "each element's outermost atom lies at a depth of 0.0 Å for Ti, 1.1 Å for C and 4.6 Å for Al", "note": "The lattice lengths are the unstrained crystal's, and the bare levels the strained film's.", "bare_work_function_eV": 4.82}, "fit": "8 cells of Ti₂AlC(0001) on 3 of CaSO₄(001), with [11-20] along [010], in 64.4 Å² and 172 atoms; the film is strained by +1.2% and −1.5% in the plane and +0.1% along its normal", "values": {"electron_barrier_eV": 2.06, "hole_barrier_eV": 6.16, "work_of_separation_J_per_m2": 1.89, "shortest_distance_across_A": 1.98, "interface_dipole_eV": 2.41}, "standard_errors": {}, "definitions": {"electron_barrier_eV": "The substrate's conduction edge less the Fermi level.", "hole_barrier_eV": "The Fermi level less the substrate's valence edge.", "work_of_separation_J_per_m2": "The energy to part the interface into two relaxed slabs, with the film still strained.", "shortest_distance_across_A": "The shortest distance between an atom of the substrate and one of the film.", "interface_dipole_eV": "How far joining raises the film's levels against the substrate's, from where a common vacuum level puts them."}, "search": ["the learned potential PET-MAD, with D3's dispersion, relaxed 32 placings of 2 pairs of endings, and has a work of separation of 2.53 J/m² for this one", "CaSO₄ ends, before relaxing and in one cell of its face, in O, CaSO₂ at 1.2 Å, O at 2.4 Å", "Ti₂AlC ends, before relaxing and in one cell of its face, in Ti, C at 1.1 Å, Ti at 2.3 Å"], "other_endings": [], "bonding": "shortest distance across 1.98 Å (Ti–O, the film's atom first); contacts within 1.17 times their covalent radii and 0.7 Å of both atoms' shortest: Ti–O 17.1 per nm² at 1.98–2.63 Å, Ti–S 1.6 per nm² at 2.41 Å, Ti–Ca 1.6 per nm² at 3.31 Å", "structure": {"cell_A": [[-4.108, 4.617, 0.0], [-5.728, -9.234, 0.0], [0.0, 0.0, 46.08]], "symbols": "O Ca S O O O O Ca S O O O O Ca S O O O O Ca S O O O O Ca S O O O O Ca S O O O O Ca S O O O O Ca S O O O O Ca S O O O O Ca S O O O O Ca S O O O O Ca S O O O O Ca S O O O O Ca S O O O O Ca S O O O O Ca S O O O O Ca S O O O O Ca S O O O Al Ti C Ti Al Ti C Ti Al Ti C Ti Al Ti C Ti Al Ti C Ti Al Ti C Ti Al Ti C Ti Al Ti C Ti Al Ti C Ti Al Ti C Ti Al Ti C Ti Al Ti C Ti Al Ti C Ti Al Ti C Ti Al Ti C Ti Al Ti C Ti", "substrate_atoms": 108, "positions_from_the_learned_potential_A": [[-5.44, 0.87, 6.55], [-4.05, -0.69, 7.77], [-1.94, -3.05, 7.68], [-3.43, -3.16, 7.67], [-1.66, -1.59, 7.66], [-5.51, 0.96, 8.93], [-3.8, -0.96, 10.04], [-5.26, 0.69, 11.22], [-3.21, -1.62, 11.23], [-1.74, -1.48, 11.23], [-3.52, -3.06, 11.23], [-3.81, -0.95, 12.4], [-5.49, 0.95, 13.53], [-4.03, -0.69, 14.71], [-1.97, -3.01, 14.71], [-3.44, -3.15, 14.71], [-1.66, -1.57, 14.71], [-5.49, 0.95, 15.89], [-3.81, -0.95, 17.02], [-5.26, 0.69, 18.2], [-3.22, -1.61, 18.2], [-1.75, -1.47, 18.2], [-3.53, -3.05, 18.2], [-3.81, -0.95, 19.38], [-5.49, 0.95, 20.5], [-4.0, -0.73, 21.55], [-1.91, -3.04, 21.73], [-3.39, -3.17, 21.81], [-1.6, -1.6, 21.78], [-5.38, 0.86, 22.88], [-2.8, -0.87, 24.87], [-4.76, 0.54, 25.03], [-2.76, -1.74, 26.12], [-5.37, 2.45, 26.26], [-3.49, -3.05, 25.79], [-5.04, -0.26, 27.05], [-0.79, 0.87, 6.55], [-3.51, 3.93, 7.77], [-1.4, 1.57, 7.68], [-2.89, 1.45, 7.67], [-6.85, -6.21, 7.66], [-0.86, 0.96, 8.93], [-3.26, 3.66, 10.04], [-6.34, -8.55, 11.22], [-2.67, 3.0, 11.23], [-6.93, -6.09, 11.23], [-2.98, 1.56, 11.23], [-3.27, 3.67, 12.4], [-0.84, 0.95, 13.53], [-3.49, 3.93, 14.71], [-1.43, 1.61, 14.71], [-2.9, 1.47, 14.71], [-6.85, -6.19, 14.71], [-0.84, 0.95, 15.89], [-3.27, 3.67, 17.02], [-0.61, 0.69, 18.2], [-2.68, 3.01, 18.2], [-6.94, -6.09, 18.2], [-2.99, 1.57, 18.2], [-3.27, 3.67, 19.38], [-0.84, 0.95, 20.5], [-9.2, -5.3, 21.62], [-7.14, -7.64, 21.69], [-2.88, 1.43, 21.76], [-6.86, -6.19, 21.71], [-6.51, -8.29, 22.87], [-3.5, 3.54, 24.23], [-6.35, -8.41, 25.11], [-8.29, -6.04, 25.31], [-6.89, -5.87, 24.88], [-2.74, 1.78, 25.76], [-8.59, -5.17, 26.51], [-5.98, -3.74, 6.55], [-4.59, -5.3, 7.77], [-6.59, -3.05, 7.68], [-8.08, -3.16, 7.67], [-6.31, -1.59, 7.66], [-6.05, -3.66, 8.93], [-4.34, -5.57, 10.04], [-5.8, -3.93, 11.22], [-7.86, -1.62, 11.23], [-6.39, -1.48, 11.23], [-8.17, -3.06, 11.23], [-4.35, -5.56, 12.4], [-6.03, -3.67, 13.53], [-4.57, -5.31, 14.71], [-6.62, -3.01, 14.71], [-8.09, -3.15, 14.71], [-6.31, -1.57, 14.71], [-6.03, -3.67, 15.89], [-4.35, -5.56, 17.02], [-5.8, -3.93, 18.2], [-7.87, -1.61, 18.2], [-6.4, -1.47, 18.2], [-8.17, -3.05, 18.2], [-4.35, -5.56, 19.38], [-6.03, -3.67, 20.5], [-4.57, -5.31, 21.62], [-6.59, -3.01, 21.69], [-8.07, -3.14, 21.75], [-6.27, -1.57, 21.72], [-5.98, -3.69, 22.86], [-4.27, -5.39, 24.15], [-5.64, -3.77, 25.11], [-7.68, -1.57, 25.15], [-6.22, -1.48, 24.94], [-8.09, -2.98, 25.1], [-3.91, -5.66, 26.55], [-4.08, 2.58, 39.53], [-2.42, 1.99, 37.29], [-8.53, -5.52, 36.13], [-4.1, 2.56, 34.98], [-2.43, 1.98, 32.73], [-4.11, 2.57, 30.49], [-8.53, -5.54, 29.35], [-2.35, 1.97, 28.17], [-2.95, -2.62, 39.53], [-5.4, 1.41, 37.29], [-1.67, -1.48, 36.13], [-2.97, -2.63, 34.98], [-5.41, 1.4, 32.73], [-2.97, -2.63, 30.47], [-1.67, -1.46, 29.32], [-5.37, 1.35, 28.22], [-2.03, 0.27, 39.53], [-0.37, -0.32, 37.29], [-6.48, -7.82, 36.13], [-2.05, 0.25, 34.98], [-0.38, -0.33, 32.73], [-2.05, 0.25, 30.49], [-6.47, -7.84, 29.34], [-0.36, -0.35, 28.2], [-5.0, -0.31, 39.53], [-3.34, -0.9, 37.29], [-3.72, 0.83, 36.13], [-5.02, -0.32, 34.98], [-3.35, -0.9, 32.73], [-5.04, -0.33, 30.52], [-3.71, 0.87, 29.36], [-3.45, -0.84, 28.25], [-3.87, -5.5, 39.53], [-6.32, -1.47, 37.29], [-6.7, 0.26, 36.13], [-3.89, -5.52, 34.98], [-6.33, -1.48, 32.73], [-3.89, -5.52, 30.46], [-6.7, 0.26, 29.33], [-6.26, -1.43, 28.15], [-5.92, -3.2, 39.53], [-4.26, -3.78, 37.29], [-4.64, -2.05, 36.13], [-5.94, -3.21, 34.98], [-4.27, -3.79, 32.73], [-5.95, -3.21, 30.46], [-4.65, -2.06, 29.33], [-4.27, -3.78, 28.15], [-8.89, -3.77, 39.53], [-7.23, -4.36, 37.29], [-7.61, -2.63, 36.13], [-8.91, -3.79, 34.98], [-7.24, -4.37, 32.73], [-8.91, -3.78, 30.48], [-7.62, -2.63, 29.29], [-7.25, -4.38, 28.21], [-6.84, -6.08, 39.53], [-5.18, -6.67, 37.29], [-5.56, -4.94, 36.13], [-6.86, -6.09, 34.98], [-5.19, -6.67, 32.73], [-6.85, -6.1, 30.47], [-5.56, -4.94, 29.3], [-5.18, -6.65, 28.19]], "relaxed_positions_A": [[-5.44, 0.87, 6.55], [-4.05, -0.69, 7.77], [-1.94, -3.05, 7.68], [-3.43, -3.16, 7.67], [-1.66, -1.59, 7.66], [-5.51, 0.96, 8.93], [-3.8, -0.96, 10.04], [-5.26, 0.69, 11.22], [-3.21, -1.62, 11.23], [-1.74, -1.48, 11.23], [-3.52, -3.06, 11.23], [-3.81, -0.95, 12.4], [-5.49, 0.95, 13.53], [-4.03, -0.69, 14.71], [-1.97, -3.01, 14.71], [-3.44, -3.15, 14.71], [-1.66, -1.57, 14.71], [-5.49, 0.95, 15.89], [-3.81, -0.95, 17.02], [-5.26, 0.69, 18.2], [-3.22, -1.61, 18.2], [-1.75, -1.47, 18.2], [-3.53, -3.05, 18.2], [-3.81, -0.95, 19.38], [-5.49, 0.95, 20.5], [-3.97, -0.72, 21.66], [-1.9, -3.03, 21.72], [-3.38, -3.14, 21.79], [-1.6, -1.58, 21.74], [-5.36, 0.9, 22.86], [-2.83, -0.7, 24.83], [-4.91, 0.66, 25.12], [-2.78, -1.67, 26.06], [-5.35, 2.66, 26.35], [-3.19, -3.0, 25.37], [-5.19, -0.26, 27.06], [-0.79, 0.87, 6.55], [-3.51, 3.93, 7.77], [-1.4, 1.57, 7.68], [-2.89, 1.45, 7.67], [-6.85, -6.21, 7.66], [-0.86, 0.96, 8.93], [-3.26, 3.66, 10.04], [-6.34, -8.55, 11.22], [-2.67, 3.0, 11.23], [-6.93, -6.09, 11.23], [-2.98, 1.56, 11.23], [-3.27, 3.67, 12.4], [-0.84, 0.95, 13.53], [-3.49, 3.93, 14.71], [-1.43, 1.61, 14.71], [-2.9, 1.47, 14.71], [-6.85, -6.19, 14.71], [-0.84, 0.95, 15.89], [-3.27, 3.67, 17.02], [-0.61, 0.69, 18.2], [-2.68, 3.01, 18.2], [-6.94, -6.09, 18.2], [-2.99, 1.57, 18.2], [-3.27, 3.67, 19.38], [-0.84, 0.95, 20.5], [-9.2, -5.26, 21.75], [-7.15, -7.6, 21.68], [-2.9, 1.47, 21.7], [-6.87, -6.15, 21.64], [-6.54, -8.23, 22.87], [-3.55, 3.61, 24.15], [-6.55, -8.46, 25.2], [-8.35, -5.89, 25.29], [-6.96, -5.76, 24.86], [-2.84, 1.94, 25.78], [-8.73, -4.96, 26.4], [-5.98, -3.74, 6.55], [-4.59, -5.3, 7.77], [-6.59, -3.05, 7.68], [-8.08, -3.16, 7.67], [-6.31, -1.59, 7.66], [-6.05, -3.66, 8.93], [-4.34, -5.57, 10.04], [-5.8, -3.93, 11.22], [-7.86, -1.62, 11.23], [-6.39, -1.48, 11.23], [-8.17, -3.06, 11.23], [-4.35, -5.56, 12.4], [-6.03, -3.67, 13.53], [-4.57, -5.31, 14.71], [-6.62, -3.01, 14.71], [-8.09, -3.15, 14.71], [-6.31, -1.57, 14.71], [-6.03, -3.67, 15.89], [-4.35, -5.56, 17.02], [-5.8, -3.93, 18.2], [-7.87, -1.61, 18.2], [-6.4, -1.47, 18.2], [-8.17, -3.05, 18.2], [-4.35, -5.56, 19.38], [-6.03, -3.67, 20.5], [-4.57, -5.28, 21.72], [-6.59, -2.98, 21.68], [-8.07, -3.1, 21.7], [-6.27, -1.54, 21.66], [-5.99, -3.65, 22.85], [-4.27, -5.31, 24.07], [-5.56, -3.71, 25.15], [-7.67, -1.54, 25.06], [-6.21, -1.42, 24.83], [-8.08, -2.93, 24.9], [-3.92, -5.67, 26.45], [-4.21, 2.5, 39.55], [-2.55, 1.91, 37.32], [-8.66, -5.59, 36.15], [-4.23, 2.49, 35.01], [-2.56, 1.9, 32.76], [-4.21, 2.51, 30.47], [-8.64, -5.61, 29.28], [-2.44, 1.88, 28.18], [-3.07, -2.7, 39.55], [-5.52, 1.33, 37.32], [-1.79, -1.55, 36.15], [-3.09, -2.71, 35.01], [-5.53, 1.33, 32.76], [-3.08, -2.69, 30.51], [-1.8, -1.52, 29.34], [-5.51, 1.3, 28.24], [-2.15, 0.19, 39.55], [-0.49, -0.4, 37.32], [-6.6, -7.9, 36.15], [-2.17, 0.18, 35.01], [-0.5, -0.4, 32.76], [-2.17, 0.19, 30.5], [-6.58, -7.91, 29.35], [-0.52, -0.41, 28.19], [-5.12, -0.39, 39.55], [-3.47, -0.97, 37.32], [-3.85, 0.76, 36.15], [-5.15, -0.4, 35.01], [-3.48, -0.98, 32.76], [-5.14, -0.39, 30.55], [-3.83, 0.79, 29.35], [-3.57, -0.94, 28.21], [-3.99, -5.58, 39.55], [-6.44, -1.55, 37.32], [-6.82, 0.18, 36.15], [-4.01, -5.59, 35.01], [-6.45, -1.56, 32.76], [-3.99, -5.61, 30.48], [-6.81, 0.19, 29.35], [-6.36, -1.5, 28.17], [-6.04, -3.27, 39.55], [-4.38, -3.86, 37.32], [-4.76, -2.13, 36.15], [-6.06, -3.29, 35.01], [-4.39, -3.87, 32.76], [-6.08, -3.28, 30.5], [-4.77, -2.12, 29.38], [-4.41, -3.82, 28.26], [-9.02, -3.85, 39.55], [-7.36, -4.44, 37.32], [-7.74, -2.71, 36.15], [-9.04, -3.86, 35.01], [-7.37, -4.44, 32.76], [-9.02, -3.86, 30.46], [-7.73, -2.71, 29.26], [-7.32, -4.44, 28.2], [-6.96, -6.16, 39.55], [-5.3, -6.74, 37.32], [-5.68, -5.02, 36.15], [-6.98, -6.17, 35.01], [-5.31, -6.75, 32.76], [-6.97, -6.16, 30.49], [-5.66, -5.01, 29.33], [-5.31, -6.72, 28.21]], "largest_force_eV_per_A": 0.05}, "notes_on_the_results": {"warnings": ["The joined cell has rearranged, moving an atom of O in CaSO₄ by 1.7 Å, and another search could end elsewhere.", "The crystals have begun to react or mix, and the values include that. These atoms have lost at least half of their shortest bonds to their own crystal, and are bonded to the other: 1 O of CaSO₄ (from S to Ti)."]}, "run_times": ["structure search with the learned potential PET-MAD and D3 (172 atoms): 711 s on 16 vCPUs (AMD EPYC).", "r²SCAN+rVV10 potentials and edges of a bulk crystal in our DFT code (12 atoms): 5 s on 16 vCPUs (AMD EPYC).", "HSE06 band edges of a bulk crystal in our DFT code (12 atoms): 8 s on 16 vCPUs (AMD EPYC).", "r²SCAN+rVV10 relaxation of a slab in our DFT code, 3 runs (64 to 172 atoms): 129 to 1,652 s each on 16 vCPUs (Intel Xeon).", "r²SCAN+rVV10 single point of a slab in our DFT code, 3 runs (64 to 172 atoms): 84 to 736 s each on 16 vCPUs (Intel Xeon)."]}